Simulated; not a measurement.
{"formula": "Ca4V2O9", "space_group": "P-3c1", "property": "Bader charges", "method": {"name": "r²SCAN, with Bader's analysis of the density", "program": "our DFT code", "known_error": "In our tests on over 100 crystals, our DFT code's and VASP's mean charges of an element differed by 0.01 e in the median, and by about 0.3 e at most, in perchlorates, where our DFT code's match a calculation with all the electrons."}, "notes": ["Sites are numbered by element in the order of the structure's list, and are given only where an element's atoms differ by 0.05 e or more.", "A Bader charge is not an oxidation state: in a salt it's usually smaller, and in an alloy it also counts how the atoms share the space.", "Our own script averages the atoms' charges, and gives any maximum of the density on a bond between two like atoms of a non-metal or metalloid to those atoms.", "The remaining notes are on the crystal's structure and ground state.", "In our tests on thirteen oxides of pentavalent V, the gap in r²SCAN was from 13% narrower than the measured one to 30% wider, and more often wider."], "values": {"mean_charges_e": {"Ca": 1.58, "V": 2.36, "O": -1.23}, "charges_of_unlike_sites_e": {"O1": -1.27, "O2": -1.21}, "mean_basin_volumes_Å3": {"Ca": 11.8, "V": 6.4, "O": 14.1}}, "structure": {"cell": {"a": 5.496, "c": 14.283}, "sites": [["Ca", "4d", "1/3", "2/3", 0.0305], ["Ca", "4d", "1/3", "2/3", 0.3034], ["V", "4c", 0, 0, 0.1477], ["O", "6f", 0.2563, 0, 0.25], ["O", "12g", 0.0434, 0.3079, 0.9093]], "relaxed_in": "r²SCAN", "starting_structure": "a guess, made by putting other elements into a known structure and scaling its cell"}, "ground_state": {"method": "r²SCAN", "program": "our DFT code", "energy_above_hull_meV_per_atom": 125, "magnetic_order": "none"}, "run_times": {"this_property": ["Our DFT code, r²SCAN single point with Bader charges (30 atoms, 144 k-points): 14 s on 16 vCPUs (AMD EPYC)."]}}